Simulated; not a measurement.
{"formula": "SrRh6Ge3Si", "space_group": "P-6m2", "property": "plasma frequency and Fermi velocity", "method": {"name": "r²SCAN", "program": "The DFT code and BoltzTraP2 26.3.1", "known_error": "In our tests on 28 metals, its plasma frequencies missed the measured ones by 13% in the median and were mostly too high, most of all in the magnets Fe and FeSn, at 1.7 and 2.6 times the measured."}, "notes": ["BoltzTraP2 interpolated the bands from 273 irreducible k-points. The sums over the Fermi surface are at 300 K, without spin–orbit coupling. The plasma frequency is Drude's, unscreened. All electrons are taken to have one mean free path λ, which isn't calculated. Correlations that make electrons heavier are left out."], "structure": {"cell": {"a": 7.15, "c": 3.833}, "sites": [["Sr", "1a", 0, 0, 0], ["Rh", "3j", 0.5307, 0.4693, 0], ["Rh", "3k", 0.2049, 0.7951, 0.5], ["Ge", "3k", 0.8005, 0.1995, 0.5], ["Si", "1c", "1/3", "2/3", 0]], "relaxed_in": "r²SCAN", "starting_structure": "a guess, made by putting other elements into another crystal's structure, and relaxing or resizing it with learned potentials"}, "values": {"plasma_frequency_eV": 3.16, "rms_fermi_velocity_1e5_m_per_s": 3.81, "resistivity_times_mean_free_path_1e-16_ohm_m2": 21.5, "lowest_plasma_frequency_eV": 3.1, "highest_plasma_frequency_eV": 3.27, "resistivity_times_mean_free_path_along_best_axis_1e-16_ohm_m2": 21.3, "resistivity_times_mean_free_path_along_worst_axis_1e-16_ohm_m2": 21.8}, "ground_state": {"method": "r²SCAN", "program": "dft", "energy_above_hull_meV_per_atom": 0, "magnetic_order": "none"}, "notes_on_the_results": {"notes": ["The plasma frequency is 3.10 eV in the ab plane and 3.27 along c, with a root mean square of 3.16. On their own k-mesh, these sums have 0.41 states per eV and atom at the Fermi level.", "The resistivity times λ is 21.3 × 10⁻¹⁶ Ω m² in the ab plane and 21.8 along c, with a harmonic mean of 21.5."]}, "run_times": {"this_property": ["r²SCAN single point with band energies (11 atoms, 360 k-points, bands at 56 k-points): 30 s on 4 vCPUs (AMD EPYC).", "r²SCAN single point with band energies, 4 runs (11 atoms, 360 k-points): from 13 s (bands at 108 k-points) to 31 s (bands at 320 k-points) on 16 vCPUs (AMD EPYC), summing to 88 s.", "BoltzTraP2, band interpolation and Boltzmann transport, 3 runs (11 atoms, 6 bands): from 3 s (108 irreducible k-points) to 5 s (273 irreducible k-points) on 4 vCPUs (AMD EPYC), summing to 12 s.", "Together these used 26 vCPU-minutes."]}}